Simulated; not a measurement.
{"title": "Electromigration barriers: the Al interstitial in Al3Zr", "crystal": {"formula": "Al3Zr", "structure": "D023", "space group": "I4/mmm (139)", "r²SCAN conventional cell's edges in Å, and its angles": [4.002, 4.002, 17.224, 90.0, 90.0, 90.0]}, "method": "Plane-wave PAW DFT in our DFT code, in a periodic cell of 128 sites, at the perfect crystal's lattice at 0 K, with no spin–orbit coupling or zero-point energy. The learned potential PET-MAD proposed the starting structures, and gives none of the values. Structures and vibrations are r²SCAN's, without spin, with 0.25 eV of Gaussian smearing and k-points about 0.22 Å⁻¹ apart. Energies are single points on an interpolated mesh that is three times as fine, extrapolated from 0.15 eV of smearing to none, each with a search for lower electronic and magnetic states at 0.36 Å⁻¹. PBEsol and RPBE take those structures, scaled to their own volumes of the crystal. The smooth cutoff's middle is 360 eV in r²SCAN and 360 eV in the others. Each energy is corrected to zero pressure, by r²SCAN's stress and bulk modulus.", "lab_check": "This method missed its lab check. The main method differed from the measured values of 12 energies of vacancies' formation and migration by 12% on average; 5 elements' activation energies of self-diffusion by 3% on average; 5 elements' diffusion coefficients at high temperatures by a factor of 6.9 on average (all too low); 7 tracers' activation energies in compounds by 27% on average (5 too high); and 4 tracers' diffusion coefficients in compounds by a factor of 110 on average (all too low). Those are in Al, Co, Cu, Mo, MoSi2, Ni2Si, Ni3Al, NiAl, TiAl and W, and we found no firm value for Ru, Rh or Ir. Only the compounds' tracers were outside our limits. Compounds were taken as exactly stoichiometric, though a slight excess of one element can move their energies by more than these misses.", "our_tests": "In r²SCAN, in five or six crystals of high symmetry, cells of over twice the size moved 24 single defects' formation energies by 2% on average (0.13 eV at most), and 10 vacancies' barriers by 2% (0.08 eV). One of those cells' 9 searches for an interstitial missed its lowest form, by 0.2 eV. Denser k-points moved such energies by under 1% on average, and prefactors by up to threefold. A second search, on another potential, repeated 20 of 20 defects' barriers, and VASP's single points differed on 13 by under 1% on average (0.04 eV at most). A search can still miss a lower form or route. ", "about": "As this defect travels it carries 1 Al atom with it. A migration barrier is the highest saddle of the lowest route found on which the defect advances without end, over the lowest form that has the same atoms, which needn't lie on that route. How much it carries depends on its number too, so the activation energy adds its formation energy, with atoms taken from or given to the bulk. That is an effective energy at 300 °C, with the chemical potentials that the bulk's single defects set at the exact composition. Rates are from classical harmonic transition-state theory, with the forms in equilibrium with each other, and are poor for barriers under about 0.15 eV. All methods use r²SCAN's vibrations of all the free atoms, in which any mode under 1.0 THz counts as that, but for a saddle's unstable one. Diffusion is that of a walk on the listed hops. A hop with no prefactor of its own takes that of r²SCAN's limiting one, and a form with no vibrations of its own takes the entropy of r²SCAN's lowest. The walk's count of parallel paths can be threefold off. The temperatures stand for a working chip, an accelerated test and the hottest step in making its wiring, at zero pressure. The current's force isn't calculated here. Lengths are in Å, volumes in Å³, charges in e and moments in μB. Bader charges are rough, and are left out where the program found their basins unstable.", "search": {"about": "The potential tried the extra atom's hops, alone and in exchange with a neighbour. The defect could have at most two further misplaced atoms or empty sites, within about 5 Å. It sought no saddle over 7 eV. r²SCAN screened the likely hops by single points, and refined the lowest routes by climbing-image elastic bands.", "on the potential": {"forms": 6, "elastic bands": 18}, "in r²SCAN": {"single points": 5, "relaxations": 2, "elastic bands": 4}}, "effective formation energy of its lowest form, eV": {"r²SCAN": 2.26, "PBEsol": 2.36, "RPBE": 2.21, "spread": "0.16 eV, or 7% of their mean size"}, "supercell": [[8.0032, -8.0032, 0.0], [-8.0032, -8.0032, 0.0], [0.0, 0.0, -17.2244]], "perfect crystal, in r²SCAN": {"Al": {"mean Bader charge": -0.28, "mean Bader volume": 17.48}, "Zr": {"mean Bader charge": 0.82, "mean Bader volume": 16.5}}, "forms, with energies over each method's lowest": [{"form": 1, "energy, eV": {"r²SCAN": 0.0, "PBEsol": 0.0, "RPBE": 0.0}, "in r²SCAN": {"parts": [{"part": "Al interstitial", "neighbours": {"Al": "1 at 2.37, 4 at 2.48"}}], "dumbbell": "Al and Al share Al's site, 2.37 Å apart along about ⟨001⟩.", "other atoms far off any site, with that distance": [["Al", 1.08]], "structure": {"elements, in order": "Al97Zr32", "positions": [[-0.0001, -9.7839, -8.7191], [-2.0292, -7.9984, -8.6133], [0.0, -12.0049, -5.1592], [-2.0383, -7.9774, -4.297], [-1.9996, -10.0053, -15.0585], [1.9924, -12.0048, 0.0041], [0.0, -10.0125, 0.0041], [1.9926, -12.0049, -12.9296], [-0.0001, -10.0122, -12.9295], [0.0, -12.005, -10.7166], [0.0, -12.0049, -7.5299], [4.0064, -9.9756, -8.6132], [2.0291, -7.9984, -8.6133], [4.0275, -9.9665, -4.2968], [2.0381, -7.9774, -4.2968], [2.0138, -9.991, -2.1099], [1.9996, -10.0052, -15.0584], [-3.9967, -6.0308, -8.6133], [2.221, -12.0049, -8.7191], [-3.9757, -6.0399, -4.2969], [2.2875, -12.0049, -4.1992], [-5.9892, -6.0155, -2.1097], [-6.0035, -6.0012, -15.0585], [-2.0021, -8.0035, 0.0181], [-4.0018, -6.0037, 0.0182], [-2.0054, -8.0015, -12.9298], [-3.9998, -6.0069, -12.9298], [-4.0015, -8.0033, -10.7948], [-4.0016, -8.0032, -6.4739], [-0.0001, -6.0176, -8.6189], [-2.016, -4.0015, -8.6189], [-0.0001, -6.0001, -4.3003], [-1.9985, -4.0016, -4.3002], [-1.9995, -6.001, -2.1421], [-2.0004, -6.002, -15.0517], [2.002, -8.0035, 0.0181], [-0.0001, -5.9964, 0.0176], [2.0052, -8.0015, -12.9298], [-0.0001, -5.9934, -12.9267], [-0.0001, -7.9842, -10.8588], [-0.0001, -7.9829, -6.4741], [3.9966, -6.0309, -8.6133], [2.0159, -4.0016, -8.6189], [3.9757, -6.0399, -4.2968], [1.9985, -4.0016, -4.3002], [1.9993, -6.0011, -2.1421], [2.0003, -6.002, -15.0517], [6.0011, -8.003, 0.0181], [4.0018, -6.0038, 0.0182], [5.9979, -8.005, -12.9298], [3.9998, -6.007, -12.9298], [4.0015, -8.0032, -10.7948], [4.0015, -8.0033, -6.4738], [0.0, -14.2259, -8.7191], [-2.221, -12.005, -8.7191], [0.0001, -14.2923, -4.1991], [-2.2874, -12.005, -4.1992], [5.9894, -6.0155, -2.1097], [6.0036, -6.0013, -15.0584], [-1.9948, -4.0016, 0.0176], [4.0013, -10.0027, 0.0181], [-1.9918, -4.0015, -12.9267], [4.0033, -9.9995, -12.9298], [-3.9827, -4.0015, -10.8588], [-3.9811, -4.0016, -6.4739], [0.0, -1.9856, -8.6189], [5.974, -8.0081, -8.6132], [0.0001, -2.0031, -4.3002], [5.965, -8.0291, -4.2968], [-1.9995, -2.002, -2.142], [-2.0004, -2.0012, -15.0517], [1.9948, -4.0016, 0.0176], [0.0, -2.0067, 0.0176], [1.9918, -4.0017, -12.9267], [0.0, -2.0098, -12.9267], [-0.0001, -4.0015, -10.7794], [0.0, -4.0016, -6.4487], [-4.0064, -9.9757, -8.6133], [-5.974, -8.0081, -8.6133], [-4.0275, -9.9667, -4.297], [-5.9648, -8.0292, -4.2969], [1.9995, -2.0022, -2.1421], [2.0005, -2.0012, -15.0517], [-1.9924, -12.0049, 0.0041], [-4.0014, -10.0028, 0.0181], [-1.9927, -12.005, -12.9296], [-4.0034, -9.9996, -12.9298], [3.9826, -4.0018, -10.8589], [3.9811, -4.0017, -6.474], [-6.001, -8.003, 0.0182], [0.0001, -13.9973, 0.0042], [-5.9978, -8.0051, -12.9298], [0.0, -13.9976, -12.9296], [0.0001, -0.019, -10.8587], [0.0, -0.0205, -6.4738], [0.0, -9.7176, -4.1992], [-2.0138, -9.9912, -2.1098], [-1.9407, -10.0643, -6.5507], [-2.0147, -9.9903, -10.6949], [0.0, -12.0049, -15.1728], [0.0001, -12.005, -2.1009], [1.9405, -10.0643, -6.5507], [2.0146, -9.9902, -10.6949], [-6.0626, -5.9422, -6.5509], [-5.9885, -6.0163, -10.6949], [-4.0016, -8.0032, -15.1754], [-4.0015, -8.0033, -2.026], [-1.9978, -5.9994, -6.5608], [-1.999, -6.0005, -10.6675], [0.0, -8.0044, -15.1753], [-0.0001, -7.9862, -2.0159], [1.9977, -5.9995, -6.5607], [1.9988, -6.0006, -10.6674], [4.0016, -8.0033, -15.1754], [4.0015, -8.0032, -2.0259], [6.0626, -5.9423, -6.5507], [5.9885, -6.0164, -10.695], [-4.0027, -4.0016, -15.1753], [-3.9845, -4.0015, -2.0159], [-1.9977, -2.0038, -6.5607], [-1.999, -2.0026, -10.6674], [0.0, -4.0016, -15.1695], [-0.0001, -4.0015, -2.0374], [1.9978, -2.0039, -6.5608], [1.999, -2.0027, -10.6675], [4.0028, -4.0017, -15.1754], [3.9845, -4.0017, -2.0159], [0.0, 0.0011, -15.1753], [0.0001, -0.017, -2.0159]]}}}], "hops, with energies likewise": [{"hop": 1, "from form": 1, "to form": 1, "moves": ["Al goes 2.16 Å along about ⟨001⟩", "Al goes 1.35 Å along about ⟨001⟩, from Al's site to off the sites", "Al goes 1.35 Å along about ⟨001⟩, from off the sites to Al's site"], "saddle, eV": {"r²SCAN": 0.5, "PBEsol": 0.62, "RPBE": 0.61}}, {"hop": 2, "from form": 1, "to form": 1, "moves": ["Al goes 2.03 Å, from off the sites to Al's site", "Al goes 2.03 Å, from Al's site to off the sites", "Al goes 1.21 Å along about ⟨001⟩, from Al's site to off the sites", "Al goes 1.21 Å along about ⟨001⟩, from off the sites to Al's site"], "saddle, eV": {"r²SCAN": 0.63, "PBEsol": 0.71, "RPBE": 0.71}, "r²SCAN Vineyard prefactor from form 1, THz": 10.0, "note": "To within 0.15 Å, its saddle is also that of hop 3, and they share its rate in the diffusion."}, {"hop": 3, "from form": 1, "to form": 1, "moves": ["Al goes 2.14 Å, from Al's site to off the sites", "Al goes 2.14 Å, from off the sites to Al's site", "Al goes 1.32 Å along about ⟨001⟩, from Al's site to off the sites", "Al goes 1.31 Å along about ⟨001⟩, from off the sites to Al's site"], "saddle, eV": {"r²SCAN": 0.63, "PBEsol": 0.71, "RPBE": 0.71}, "r²SCAN Vineyard prefactor from form 1, THz": 10.0, "note": "To within 0.15 Å, its saddle is also that of hop 2, and they share its rate in the diffusion."}, {"hop": 4, "from form": 1, "to form": 1, "moves": ["Al goes 2.15 Å, from Al's site to off the sites", "Al goes 2.15 Å, from off the sites to Al's site", "Al goes 1.03 Å along about ⟨001⟩, from off the sites to Al's site", "Al goes 1.03 Å along about ⟨001⟩, from Al's site to off the sites"], "saddle, eV": {"r²SCAN": 1.41, "PBEsol": 1.35, "RPBE": 1.25}, "r²SCAN Vineyard prefactor from form 1, THz": 2.4}], "directions": {"in the basal plane": {"the hops in one period of r²SCAN's route, each in some orientation and sense": [2, 1], "limiting hop": {"r²SCAN": 2, "PBEsol": 3, "RPBE": 2}, "migration barrier, eV": {"r²SCAN": 0.63, "PBEsol": 0.71, "RPBE": 0.71, "spread": "0.08 eV, or 11% of their mean size"}, "activation energy, with its formation, eV": {"r²SCAN": 2.9, "PBEsol": 3.07, "RPBE": 2.91, "spread": "0.18 eV, or 6% of their mean size"}, "r²SCAN migration volume": -2.6, "rates": {"r²SCAN unstable mode, i THz": 1.7, "r²SCAN Vineyard prefactor from form 1, in the fixed cell, THz": 10.0, "prefactor with thermal expansion, as used, THz": 5.1, "prefactor in a method with another limiting hop or lowest form, from r²SCAN's vibrations of those, with thermal expansion, as used, THz": {"PBEsol": 5.1}, "log10 of the passages over one such saddle each way, per second, over the number of defects in the lowest form": {"100 °C": {"r²SCAN": 4.1, "PBEsol": 3.1, "RPBE": 3.2, "spread": 1.0}, "300 °C": {"r²SCAN": 7.1, "PBEsol": 6.5, "RPBE": 6.5, "spread": 0.6}, "400 °C": {"r²SCAN": 8.0, "PBEsol": 7.4, "RPBE": 7.4, "spread": 0.6}}}, "log10 of the defect's own diffusion coefficient at 300 °C, in cm²/s": {"r²SCAN": -8.0, "PBEsol": -8.6, "RPBE": -8.6}, "limiting saddle, in r²SCAN": {"moving atoms": [{"element": "Al", "off the straight line": 0.58, "neighbours": {"Al": "1 at 2.45, 2 at 2.47, 2 at 2.67, 1 at 2.77", "Zr": "4 at 3.02"}}, {"element": "Al", "off the straight line": 0.58, "neighbours": {"Al": "1 at 2.45, 2 at 2.47, 2 at 2.67, 1 at 2.77", "Zr": "4 at 3.01"}}, {"element": "Al", "off the straight line": 0.03, "neighbours": {"Al": "1 at 2.67, 1 at 2.71, 2 at 2.72, 1 at 2.74, 1 at 3.20", "Zr": "2 at 2.84, 2 at 2.87"}}, {"element": "Al", "off the straight line": 0.03, "neighbours": {"Al": "1 at 2.67, 1 at 2.71, 2 at 2.72, 1 at 2.74, 1 at 3.20", "Zr": "2 at 2.84, 2 at 2.87"}}], "structure": {"elements, in order": "Al97Zr32", "positions": [[-0.0548, -9.6774, -8.6119], [-2.001, -8.0031, -8.6122], [-0.0467, -12.0048, -6.0717], [-2.0008, -8.0031, -4.3032], [-2.0056, -10.0005, -15.0781], [2.0008, -12.0048, 0.0], [-0.0037, -10.0049, 0.0], [2.0013, -12.0048, -12.9785], [0.0008, -9.9602, -12.9492], [-0.0467, -12.0048, -11.1547], [0.774, -12.0048, -8.6133], [4.0565, -9.6781, -8.6125], [2.001, -7.9511, -8.6122], [4.0008, -9.9602, -4.2753], [2.0009, -8.0022, -4.31], [2.0008, -10.0002, -2.1391], [2.0009, -10.0002, -15.0851], [-3.9467, -6.3282, -8.6125], [3.2257, -12.0047, -8.6109], [-4.0025, -6.0462, -4.2753], [2.0006, -12.0048, -4.2459], [-6.0024, -6.0062, -2.1392], [-6.0024, -6.0062, -15.0851], [-2.0008, -8.0032, 0.0], [-3.9979, -6.0016, 0.0], [-2.0009, -8.0033, -12.9212], [-4.0024, -6.0459, -12.9489], [-4.0127, -8.0126, -10.8162], [-4.0128, -8.0124, -6.4084], [-0.0057, -6.0156, -8.6122], [-2.0046, -4.0016, -8.6123], [0.006, -6.005, -4.3008], [-1.9396, -4.0016, -4.262], [-1.996, -6.0059, -2.1463], [-1.996, -6.0059, -15.0779], [2.0008, -8.0022, 0.0], [0.0006, -6.0042, 0.0], [2.0009, -8.0022, -12.9144], [0.0059, -6.005, -12.9237], [0.0113, -7.9939, -10.8165], [0.0111, -7.9937, -6.4079], [4.0072, -6.0156, -8.6122], [2.0009, -4.0016, -8.6122], [3.9957, -6.005, -4.3008], [2.0009, -4.0016, -4.3044], [2.0009, -6.0033, -2.1633], [2.0008, -6.0033, -15.0611], [6.0024, -8.0032, 0.0], [4.0011, -6.0042, 0.0], [6.0023, -8.0032, -12.9212], [3.9957, -6.005, -12.9236], [3.9906, -7.9937, -10.8162], [3.9904, -7.9939, -6.4083], [-0.0548, -14.3322, -8.6119], [-1.9979, -12.0048, -8.6121], [0.0008, -14.0492, -4.2754], [-2.0616, -12.0048, -4.2621], [5.9977, -6.0059, -2.1463], [5.9976, -6.0059, -15.0781], [-2.0017, -4.0016, 0.0], [4.0053, -10.0049, 0.0], [-1.9401, -4.0016, -12.9622], [4.0008, -9.9605, -12.9489], [-3.9548, -4.0016, -11.1519], [-3.9549, -4.0016, -6.0703], [-0.0056, -1.9876, -8.6122], [6.0023, -8.0032, -8.6122], [0.006, -1.9983, -4.3008], [6.0025, -8.0033, -4.3032], [-1.996, -1.9973, -2.1463], [-1.996, -1.9973, -15.078], [2.0008, -4.0016, 0.0], [0.0005, -1.999, 0.0], [2.0008, -4.0016, -12.92], [0.006, -1.9982, -12.9236], [-0.0038, -4.0016, -10.7769], [-0.0037, -4.0016, -6.4475], [-3.996, -9.9908, -8.6122], [-6.0022, -8.0553, -8.6122], [-4.0075, -10.0014, -4.3008], [-6.0024, -8.0042, -4.3101], [2.0008, -1.9999, -2.1634], [2.0008, -1.9999, -15.0611], [-1.9999, -12.0048, 0.0], [-4.0021, -10.0022, 0.0], [-2.062, -12.0049, -12.9625], [-4.0075, -10.0014, -12.9236], [4.0053, -4.0016, -10.777], [4.0054, -4.0016, -6.4474], [-6.0024, -8.0043, 0.0], [-0.0036, -14.0048, 0.0], [-6.0023, -8.0042, -12.9144], [0.0009, -14.0495, -12.9492], [0.0112, -0.0093, -10.8164], [0.0111, -0.0094, -6.4079], [0.0008, -9.9604, -4.2754], [-2.0056, -10.0005, -2.1464], [-2.0028, -10.0051, -6.5454], [-2.0026, -10.0053, -10.6789], [-0.0001, -12.0048, -15.1739], [-0.0001, -12.0048, -2.0504], [2.0008, -10.0826, -6.6398], [2.0007, -10.0825, -10.5846], [-6.0025, -5.9238, -6.6398], [-6.0025, -5.9239, -10.5846], [-4.0045, -8.0013, -15.1773], [-4.0045, -8.0012, -2.0471], [-1.9989, -6.0011, -6.5455], [-1.9988, -6.0014, -10.679], [0.0029, -8.0052, -15.1774], [0.003, -8.0052, -2.0471], [2.0008, -5.9863, -6.555], [2.0009, -5.9864, -10.6694], [3.9987, -8.0052, -15.1773], [3.9987, -8.0052, -2.0471], [6.0004, -6.0014, -6.5454], [6.0006, -6.0011, -10.6789], [-4.0014, -4.0016, -15.174], [-4.0015, -4.0016, -2.0505], [-1.9989, -2.0021, -6.5454], [-1.9988, -2.0018, -10.679], [0.0026, -4.0016, -15.1857], [0.0027, -4.0016, -2.0387], [2.0008, -2.0168, -6.555], [2.0009, -2.0168, -10.6694], [3.999, -4.0016, -15.1857], [3.999, -4.0016, -2.0387], [0.0029, 0.0019, -15.1774], [0.003, 0.002, -2.0471]]}}}, "along c": {"the hops in one period of r²SCAN's route, each in some orientation and sense": [4, 1], "limiting hop": {"r²SCAN": 4, "PBEsol": 4, "RPBE": 4}, "migration barrier, eV": {"r²SCAN": 1.41, "PBEsol": 1.35, "RPBE": 1.25, "spread": "0.16 eV, or 12% of their mean size"}, "activation energy, with its formation, eV": {"r²SCAN": 3.68, "PBEsol": 3.72, "RPBE": 3.46, "spread": "0.26 eV, or 7% of their mean size"}, "r²SCAN migration volume": 6.7, "rates": {"r²SCAN unstable mode, i THz": 3.5, "r²SCAN Vineyard prefactor from form 1, in the fixed cell, THz": 2.4, "prefactor with thermal expansion, as used, THz": 15.0, "log10 of the passages over one such saddle each way, per second, over the number of defects in the lowest form": {"100 °C": {"r²SCAN": -5.9, "PBEsol": -5.1, "RPBE": -3.7, "spread": 2.2}, "300 °C": {"r²SCAN": 0.7, "PBEsol": 1.3, "RPBE": 2.2, "spread": 1.5}, "400 °C": {"r²SCAN": 2.6, "PBEsol": 3.0, "RPBE": 3.8, "spread": 1.2}}}, "log10 of the defect's own diffusion coefficient at 300 °C, in cm²/s": {"r²SCAN": -13.1, "PBEsol": -12.6, "RPBE": -11.7}, "limiting saddle, in r²SCAN": {"moving atoms": [{"element": "Al", "off the straight line": 0.05, "neighbours": {"Al": "3 at 2.42, 1 at 2.62, 1 at 2.75", "Zr": "1 at 2.86, 1 at 2.90, 1 at 2.99"}}, {"element": "Al", "off the straight line": 0.05, "neighbours": {"Al": "3 at 2.42, 1 at 2.61, 1 at 2.75", "Zr": "1 at 2.86, 1 at 2.90, 1 at 2.99"}}, {"element": "Al", "off the straight line": 0.04, "neighbours": {"Al": "1 at 2.42, 1 at 2.57, 1 at 2.58, 1 at 2.59, 1 at 2.61", "Zr": "2 at 2.84, 1 at 2.89, 1 at 2.90"}}, {"element": "Al", "off the straight line": 0.04, "neighbours": {"Al": "1 at 2.42, 1 at 2.57, 1 at 2.58, 1 at 2.59, 1 at 2.61", "Zr": "2 at 2.84, 1 at 2.89, 1 at 2.90"}}], "structure": {"elements, in order": "Al97Zr32", "positions": [[0.0018, -9.891, -8.7059], [-2.0104, -8.0088, -8.6234], [-0.6314, -12.1373, -4.8975], [-2.0184, -7.9524, -4.3254], [-2.003, -10.0032, -15.0842], [1.9952, -12.0145, 0.0113], [0.113, -10.0023, 0.0937], [1.9944, -12.0109, -12.9208], [-0.0059, -10.01, -12.9183], [0.0008, -12.007, -10.7523], [0.0468, -11.9973, -7.2157], [4.0051, -9.9932, -8.6252], [2.0176, -8.0, -8.6262], [3.9823, -10.0094, -4.3016], [2.1193, -7.8848, -4.3061], [2.0227, -9.9878, -2.1032], [2.0095, -10.0054, -15.0091], [-4.0038, -6.0303, -8.6202], [2.1344, -12.0115, -8.7088], [-4.0157, -6.0165, -4.3061], [2.0516, -12.0224, -4.2867], [-6.0079, -6.0204, -2.1102], [-6.0092, -6.0041, -15.0479], [-2.0075, -7.8696, 0.0966], [-4.0295, -6.0045, 0.008], [-2.0068, -8.0096, -12.9157], [-4.0074, -6.0083, -12.9183], [-4.0033, -8.01, -10.7887], [-4.0196, -8.0087, -6.502], [-0.0022, -6.0108, -8.6226], [-2.0191, -4.0127, -8.6199], [-0.0053, -6.0218, -4.3105], [-2.011, -4.0118, -4.3061], [-2.0146, -6.0069, -2.1583], [-2.0058, -5.9921, -15.0024], [2.0041, -7.9865, 0.014], [0.0108, -5.9989, 0.013], [2.0041, -8.0, -12.9183], [0.0004, -5.9978, -12.914], [-0.0013, -7.9945, -10.8274], [0.0162, -7.9813, -6.509], [4.0058, -6.0114, -8.6266], [2.0182, -4.0138, -8.626], [4.0806, -5.9234, -4.3061], [1.9611, -4.0608, -4.2973], [2.0019, -5.9956, -2.1324], [1.9981, -6.0012, -15.0415], [5.9903, -7.9858, 0.0139], [3.9927, -5.9983, 0.0144], [5.9975, -8.0121, -12.9221], [3.9962, -6.0079, -12.9183], [4.0028, -8.0059, -10.7951], [4.0084, -8.0022, -6.4798], [0.0023, -14.1166, -8.7102], [-2.1017, -12.0048, -8.6955], [0.0363, -14.3623, -4.2339], [-2.1333, -10.6355, -3.7147], [5.9979, -5.9803, -2.1927], [5.9985, -6.0121, -15.0103], [-2.0119, -4.0199, 0.0078], [3.9932, -10.0063, 0.0104], [-1.9993, -4.0001, -12.9183], [4.0063, -10.0036, -12.9226], [-3.9913, -4.0066, -10.8342], [-4.0061, -4.0154, -6.4539], [-0.0104, -2.0158, -8.6333], [5.9955, -8.0178, -8.6335], [-0.0102, -2.011, -4.3061], [5.9432, -8.043, -4.3149], [-2.019, -2.0115, -2.1541], [-2.0075, -2.0037, -15.0587], [1.9862, -4.0085, 0.0213], [-0.015, -2.0112, 0.0211], [1.9919, -4.0066, -12.9144], [-0.0087, -2.0095, -12.9183], [-0.0029, -4.0083, -10.7778], [-0.0107, -4.0198, -6.4581], [-3.9984, -10.001, -8.6222], [-5.9918, -8.0119, -8.6308], [-4.3583, -9.9676, -4.3783], [-5.9879, -7.9886, -4.3061], [1.9606, -2.0037, -2.0966], [1.9827, -2.0037, -15.0044], [-2.0008, -12.1058, 0.0833], [-4.1126, -10.0017, 0.098], [-1.9995, -12.0036, -12.9183], [-4.0026, -10.0049, -12.9172], [3.992, -4.0055, -10.8263], [4.0237, -4.0061, -6.4195], [-6.0111, -7.9926, 0.0186], [0.003, -14.0025, 0.01], [-6.006, -8.0068, -12.9183], [-0.0009, -14.0066, -12.9193], [-0.0029, -0.0181, -10.8322], [-0.003, -0.0402, -6.5156], [0.2548, -9.7492, -4.3061], [-1.9933, -9.9572, -1.3966], [-1.9555, -10.0294, -6.5458], [-2.0118, -9.9978, -10.6918], [0.0062, -12.0158, -15.1447], [-0.0254, -11.9595, -2.0664], [1.9885, -10.022, -6.5847], [2.012, -9.9954, -10.6915], [-6.0387, -5.9937, -6.5751], [-5.9936, -6.0185, -10.6895], [-4.0177, -7.9944, -15.1471], [-3.993, -8.0395, -2.0371], [-2.0087, -6.0158, -6.5659], [-2.0035, -6.0069, -10.6654], [0.0086, -7.992, -15.145], [-0.018, -8.0155, -2.0275], [2.0111, -5.9957, -6.5776], [2.0003, -6.0044, -10.6642], [3.9996, -8.0038, -15.1723], [4.0083, -7.993, -2.0346], [6.0556, -6.0088, -6.6044], [5.9929, -6.016, -10.6911], [-4.0061, -4.0043, -15.1711], [-4.015, -4.0095, -2.0463], [-2.0107, -2.0193, -6.571], [-2.0035, -2.009, -10.6703], [-0.0082, -4.0043, -15.1662], [-0.0185, -4.0115, -2.0412], [1.9769, -2.0222, -6.599], [1.9985, -2.0091, -10.6649], [3.988, -4.0111, -15.1454], [3.9952, -3.9484, -2.0077], [-0.0082, -0.0023, -15.1716], [-0.0214, -0.0239, -2.0132]]}}}}, "for reference, copper's vacancy, calculated alike": {"migration barrier, eV": {"r²SCAN": 0.81, "PBEsol": 0.82, "RPBE": 0.69}, "activation energy, with its formation, eV": {"r²SCAN": 1.96, "PBEsol": 2.07, "RPBE": 1.68}}, "run_times": ["r²SCAN relaxation of the crystal, and its stresses in each functional, in our DFT code (8 atoms): 140 s on 16 vCPUs (AMD EPYC).", "r²SCAN relaxation in our DFT code, 2 runs (128 to 129 atoms): 16 to 120 s each on 16 vCPUs (AMD EPYC).", "r²SCAN single point, with a search for lower electronic states, in our DFT code (128 atoms): 191 s on 16 vCPUs (AMD EPYC).", "PBEsol single point, with a search for lower electronic states, in our DFT code, 6 runs (128 to 129 atoms): 12 to 17 s each on one H200.", "RPBE single point, with a search for lower electronic states, in our DFT code, 5 runs (128 to 129 atoms): 14 to 22 s each on one H200.", "r²SCAN vibrations in our DFT code, 5 runs (128 to 129 atoms): 14 to 112 s each on one H200.", "search for forms and paths on a learned potential (129 atoms): 895 s on 16 vCPUs (AMD EPYC).", "r²SCAN single points on proposed structures in our DFT code (129 atoms): 145 s on 16 vCPUs (AMD EPYC).", "r²SCAN relaxation in our DFT code (129 atoms): 10 s on one H200.", "r²SCAN climbing-image elastic band in our DFT code, 4 runs (129 atoms): 21 to 27 s each on one H200.", "r²SCAN single point, with a search for lower electronic states, in our DFT code, 5 runs (129 atoms): 16 to 22 s each on one H200.", "RPBE single point, with a search for lower electronic states, in our DFT code (129 atoms): 17 s on one H100.", "r²SCAN vibrations in our DFT code (129 atoms): 354 s on one H100."]}